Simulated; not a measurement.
{"formula": "Sc2Ru3Sn", "space_group": "P-3m1", "property": "plasma frequency and Fermi velocity", "method": {"name": "r²SCAN", "program": "The DFT code and BoltzTraP2 26.3.1", "known_error": "In our tests on 28 metals, its plasma frequencies missed the measured ones by 13% in the median and were mostly too high, most of all in the magnets Fe and FeSn, at 1.7 and 2.6 times the measured."}, "notes": ["BoltzTraP2 interpolated the bands from 606 irreducible k-points. The sums over the Fermi surface are at 300 K, without spin–orbit coupling. The plasma frequency is Drude's, unscreened. All electrons are taken to have one mean free path λ, which isn't calculated. Correlations that make electrons heavier are left out."], "structure": {"cell": {"a": 4.55, "c": 5.432}, "sites": [["Sc", "2d", "1/3", "2/3", 0.1696], ["Ru", "1a", 0, 0, 0], ["Ru", "2d", "1/3", "2/3", 0.6676], ["Sn", "1b", 0, 0, 0.5]], "relaxed_in": "r²SCAN", "starting_structure": "a guess, made by putting other elements into another crystal's structure, and relaxing or resizing it with learned potentials"}, "values": {"plasma_frequency_eV": 4.59, "rms_fermi_velocity_1e5_m_per_s": 4.42, "resistivity_times_mean_free_path_1e-16_ohm_m2": 11.4, "lowest_plasma_frequency_eV": 4.35, "highest_plasma_frequency_eV": 4.7, "resistivity_times_mean_free_path_along_best_axis_1e-16_ohm_m2": 11.0, "resistivity_times_mean_free_path_along_worst_axis_1e-16_ohm_m2": 12.3}, "ground_state": {"method": "r²SCAN", "program": "dft", "energy_above_hull_meV_per_atom": 0, "magnetic_order": "none"}, "notes_on_the_results": {"notes": ["The plasma frequency is 4.70 eV in the ab plane and 4.35 along c, with a root mean square of 4.59. On their own k-mesh, these sums have 0.67 states per eV and atom at the Fermi level.", "The resistivity times λ is 11.0 × 10⁻¹⁶ Ω m² in the ab plane and 12.3 along c, with a harmonic mean of 11.4."]}, "run_times": {"this_property": ["r²SCAN single point with band energies, 4 runs (6 atoms, 525 k-points): from 15 s (bands at 102 k-points) to 27 s (bands at 320 k-points) on 4 vCPUs (AMD EPYC), summing to 86 s.", "r²SCAN single point with band energies (6 atoms, 525 k-points, bands at 606 k-points): 9 s on 16 vCPUs (AMD EPYC).", "BoltzTraP2, band interpolation and Boltzmann transport, 3 runs (6 atoms, 4 bands): from 5 s (102 irreducible k-points) to 8 s (606 irreducible k-points) on 4 vCPUs (AMD EPYC), summing to 18 s.", "Together these used 9.3 vCPU-minutes."]}}